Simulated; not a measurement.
{"formula": "FrZn4P3", "space_group": "P4/mmm", "property": "band gap", "method": {"name": "HSE06, without phonons or spin–orbit coupling, but for the values that name the coupling", "program": "dft", "known_error": "In our tests on 27 semiconductors to which it gave under 1 eV, HSE06 missed the measured gap by 0.2 eV on average."}, "notes": ["The change that spin–orbit coupling makes to the gap is from HSE06 made self-consistent with it.", "The remaining notes are on the crystal's structure and ground state.", "Rough estimates, from structures that learned potentials relaxed, put some other structures of this formula higher, and DFT didn't calculate them.", "Nearly all the compounds of Fr from which the hull is built are copies of like elements' compounds, so a missing competing phase is likelier than usual."], "structure": {"cell": {"a": 4.069, "c": 10.559}, "sites": [["Fr", "1a", 0, 0, 0], ["Zn", "4i", 0, 0.5, 0.3514], ["P", "1b", 0, 0, 0.5], ["P", "2h", 0.5, 0.5, 0.2316]], "relaxed_in": "r²SCAN", "starting_structure": "a guess, made by putting other elements into another crystal's structure, with its cell estimated from like compounds, by learned potentials and a fit to DFT's volumes"}, "values": {"band_gap_eV": 0.85, "gap_type": "direct", "valence_top_at": "Γ", "conduction_bottom_at": "Γ", "least_direct_gap_eV": 0.85, "band_gap_with_spin_orbit_eV": 0.81, "least_direct_gap_with_spin_orbit_eV": 0.81}, "ground_state": {"method": "r²SCAN", "program": "dft", "energy_above_hull_meV_per_atom": 0, "band_gap_eV": 0.35, "band_gap_with_spin_orbit_eV": 0.33, "magnetic_order": "none"}, "notes_on_the_results": {"notes": ["The coupling changes the ground state's gap by at most a third, and on average narrows its direct gaps by under a third of the least one, so the bands are taken not to be inverted by it."]}, "run_times": {"this_property": ["HSE06 single point with band energies (8 atoms, 147 k-points, bands at 1 k-point): 21 s on 16 vCPUs (Intel Xeon).", "HSE06+SOC single point (8 atoms, 147 k-points): 1.9 h on 32 vCPUs (Intel Xeon).", "Together these used 62 vCPU-hours."]}}